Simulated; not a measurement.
{"formula": "Zr5Bi3S", "space_group": "P6_3/mcm", "property": "plasma frequency and Fermi velocity", "method": {"name": "r²SCAN", "program": "The DFT code and BoltzTraP2 26.3.1", "known_error": "In our tests on 28 metals, its plasma frequencies missed the measured ones by 13% in the median and were mostly too high, most of all in the magnets Fe and FeSn, at 1.7 and 2.6 times the measured."}, "notes": ["BoltzTraP2 interpolated the bands from 2002 irreducible k-points. The sums over the Fermi surface are at 300 K, without spin–orbit coupling. The plasma frequency is Drude's, unscreened. All electrons are taken to have one mean free path λ, which isn't calculated. Correlations that make electrons heavier are left out."], "structure": {"cell": {"a": 8.611, "c": 6.202}, "sites": [["Zr", "4d", "1/3", "2/3", 0], ["Zr", "6g", 0.2446, 0, 0.25], ["Bi", "6g", 0.6011, 0, 0.25], ["S", "2b", 0, 0, 0]], "relaxed_in": "r²SCAN", "starting_structure": "a guess, made by putting other elements into another crystal's structure, and relaxing or resizing it with learned potentials"}, "values": {"plasma_frequency_eV": 2.74, "rms_fermi_velocity_1e5_m_per_s": 3.81, "resistivity_times_mean_free_path_1e-16_ohm_m2": 26.4, "lowest_plasma_frequency_eV": 2.25, "highest_plasma_frequency_eV": 3.53, "resistivity_times_mean_free_path_along_best_axis_1e-16_ohm_m2": 16.4, "resistivity_times_mean_free_path_along_worst_axis_1e-16_ohm_m2": 37.9}, "ground_state": {"method": "r²SCAN", "program": "dft", "energy_above_hull_meV_per_atom": 8, "magnetic_order": "none"}, "notes_on_the_results": {"notes": ["The plasma frequency is 2.25 eV in the ab plane and 3.53 along c, with a root mean square of 2.74. On their own k-mesh, these sums have 0.44 states per eV and atom at the Fermi level.", "The resistivity times λ is 37.9 × 10⁻¹⁶ Ω m² in the ab plane and 16.4 along c, with a harmonic mean of 26.4."]}, "run_times": {"this_property": ["r²SCAN single point with band energies, 12 runs (18 atoms, 175 k-points): from 9 s (bands at 35 k-points) to 2.2 min (bands at 1,001 k-points) on 16 vCPUs, summing to 13 min.", "BoltzTraP2, band interpolation and Boltzmann transport, 6 runs (18 atoms): from 2 s (10 bands, 35 irreducible k-points) to 35 s (10 bands, 2,002 irreducible k-points) on 4 vCPUs (Intel Xeon), summing to 53 s.", "Together these used 3.4 vCPU-hours."]}}